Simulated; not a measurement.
{"material": "amorphous Sb₂₂Ge₁₉Se₅₉", "family": "chalcogenide glasses", "design": {"Ge": 19, "As": 0, "Sb": 22, "Si": 0, "Ga": 0, "chalcogens": {"Se": 100}}, "nominal_atomic_percent": {"Sb": 22, "Ge": 19, "Se": 59.0}, "method": "One small cell of this glass, which a learned potential quenched from the melt. r²SCAN-D3 in the DFT code relaxed the atoms without spin, in a cell whose volume the potential had set, and HSE06 was run on the result. A gap lies between a cell's highest filled and lowest empty levels at Γ. The gap without tail states leaves about four orbitals per hundred atoms out of each band. The formation energy is from the elements' crystals, with no correction. The quench is many orders of magnitude faster than any real melt's, and the glass has no hydrogen or pores, so a deposited film may be denser or lighter. This composition may crystallise or unmix when it is really melted. In tests r²SCAN-D3 lowered the potential's resting cells by 20 to 75 meV/atom, so the potential's structures are approximate.", "check_against_measurements": "None of these values has been checked against measurements.", "atoms_in_the_cell": {"Ge": 15, "Sb": 18, "Se": 47}, "shows_crystalline_order": false, "formation_energy_ev_per_atom": -0.166, "r2scan_gap_ev": 0.627, "r2scan_gap_without_tail_states_ev": 1.545, "hse06_gap_ev": 0.881, "hse06_gap_without_tail_states_ev": 1.962, "relaxation": {"converged": true, "steps": 22, "energy_change_ev": -3.688, "largest_force_left_ev_per_angstrom": 0.051}, "structure_from_the_learned_potential": {"cubic_cell_side_angstrom": 13.472, "positions_angstrom": {"Ge": [[11.96, 1.345, 0.664], [7.101, 11.231, 10.022], [0.127, 8.368, 1.604], [1.604, 8.004, 7.689], [12.964, 2.424, 9.981], [10.59, 10.739, 10.506], [7.481, 8.823, 3.155], [12.502, 8.836, 9.064], [0.363, 13.212, 0.651], [4.408, 8.84, 9.92], [12.789, 11.006, 0.011], [12.95, 4.882, 0.669], [7.729, 12.229, 4.158], [5.869, 5.467, 9.886], [11.403, 2.542, 11.989]], "Sb": [[0.614, 11.251, 4.262], [4.312, 13.376, 4.788], [3.015, 2.054, 9.725], [4.753, 12.257, 12.092], [8.131, 3.961, 7.589], [3.356, 3.028, 6.996], [7.548, 3.922, 12.453], [2.405, 2.727, 1.302], [5.536, 5.679, 2.781], [8.363, 0.643, 0.631], [1.08, 1.233, 6.571], [11.057, 0.816, 4.503], [6.079, 2.782, 2.812], [9.726, 6.132, 5.012], [6.68, 7.798, 13.104], [12.199, 5.234, 7.623], [1.357, 6.119, 4.216], [4.691, 9.343, 4.919]], "Se": [[6.029, 11.534, 5.796], [10.408, 8.404, 10.067], [3.078, 9.799, 8.163], [12.126, 12.241, 5.695], [0.265, 8.909, 12.793], [9.143, 10.478, 3.459], [5.786, 3.225, 10.601], [7.894, 6.227, 11.079], [0.741, 7.396, 9.829], [1.293, 4.003, 9.969], [12.798, 11.085, 9.702], [2.201, 8.107, 2.717], [12.962, 8.612, 6.726], [12.065, 6.634, 2.026], [8.692, 0.427, 5.502], [0.786, 0.508, 9.141], [9.134, 12.044, 9.132], [10.478, 11.281, 12.807], [2.566, 12.599, 6.553], [6.55, 13.098, 2.291], [9.648, 6.204, 7.674], [9.151, 2.208, 11.229], [8.283, 4.006, 5.012], [1.298, 13.358, 2.866], [1.827, 1.008, 12.762], [5.437, 1.641, 6.388], [10.525, 13.282, 2.037], [4.891, 2.33, 0.549], [5.243, 12.654, 9.573], [3.814, 9.825, 12.009], [12.334, 10.268, 2.375], [6.677, 9.034, 9.197], [7.214, 11.379, 12.402], [6.879, 7.924, 5.282], [2.807, 6.463, 6.401], [1.758, 5.008, 0.107], [8.54, 2.939, 1.88], [11.5, 4.915, 12.271], [11.93, 4.686, 5.119], [4.938, 5.987, 0.267], [12.599, 3.056, 2.194], [11.457, 2.799, 8.153], [3.329, 4.439, 3.671], [5.38, 9.601, 2.4], [3.848, 6.562, 10.408], [6.045, 5.517, 7.549], [8.285, 7.136, 1.639]]}}, "structure_relaxed_by_dft": {"cubic_cell_side_angstrom": 13.472, "positions_angstrom": {"Ge": [[11.919, 1.149, 0.67], [7.237, 11.501, 10.186], [0.312, 8.197, 1.465], [1.617, 8.099, 7.67], [12.79, 1.977, 9.946], [10.705, 10.669, 10.518], [7.593, 8.868, 2.985], [12.432, 8.654, 9.002], [0.388, 13.116, 0.581], [4.304, 9.319, 9.943], [12.844, 10.892, 0.079], [12.846, 4.704, 0.669], [7.737, 12.218, 4.088], [5.884, 5.744, 9.953], [11.238, 2.282, 11.945]], "Sb": [[0.66, 11.183, 4.42], [3.981, 0.7, 4.716], [2.731, 1.81, 9.907], [5.034, 12.495, 12.457], [8.113, 4.026, 7.614], [3.299, 3.142, 7.447], [6.99, 3.39, 12.684], [2.272, 2.67, 1.536], [5.446, 5.824, 2.801], [8.005, 0.77, 0.328], [1.48, 1.812, 5.672], [11.205, 0.702, 4.495], [6.278, 3.005, 3.07], [10.059, 5.813, 4.282], [6.362, 7.703, 13.08], [12.107, 4.732, 7.707], [1.47, 6.386, 4.272], [4.987, 9.468, 4.881]], "Se": [[6.129, 11.643, 5.755], [10.3, 8.366, 9.97], [2.848, 10.082, 8.168], [11.991, 11.959, 5.593], [0.43, 8.975, 12.67], [9.237, 10.511, 3.358], [5.323, 3.525, 10.461], [7.764, 6.369, 11.309], [0.696, 7.183, 9.665], [0.945, 3.709, 10.147], [12.902, 10.862, 9.696], [2.422, 8.176, 2.598], [12.976, 8.562, 6.633], [12.098, 6.543, 2.007], [8.847, 0.316, 5.491], [0.739, 0.173, 9.42], [9.306, 12.068, 9.201], [10.61, 11.336, 12.791], [2.263, 12.848, 6.233], [6.465, 13.203, 2.361], [9.828, 5.934, 7.871], [9.005, 2.032, 11.242], [8.463, 3.901, 5.004], [1.488, 12.933, 2.695], [2.05, 0.838, 12.921], [5.334, 1.707, 6.685], [10.583, 13.239, 2.105], [4.775, 2.296, 0.907], [5.625, 13.23, 10.003], [3.541, 10.432, 11.897], [12.455, 10.053, 2.339], [6.527, 9.482, 9.143], [7.346, 11.192, 12.54], [7.143, 7.965, 5.141], [2.978, 6.706, 6.371], [1.665, 4.821, 0.156], [8.518, 3.063, 1.668], [11.378, 4.645, 12.302], [12.15, 4.518, 5.119], [4.888, 5.677, 0.265], [12.442, 2.911, 2.172], [11.346, 2.267, 8.05], [3.297, 4.564, 3.742], [5.485, 9.721, 2.317], [3.924, 7.029, 10.509], [6.258, 5.873, 7.639], [8.265, 7.215, 1.411]]}}, "run_times": ["a learned potential's quench at 0.5 K/ps in LAMMPS, 4 melts to a run, 4 runs (400 atoms): 4,981 to 7,204 s each on 4 vCPUs (AMD EPYC).", "a learned potential's quench of 6 small cells in LAMMPS (80 atoms): 250 s on 4 vCPUs (AMD EPYC).", "r²SCAN-D3 relaxation, 6 runs (80 to 83 atoms): 109 to 357 s each on 16 vCPUs (AMD EPYC).", "r²SCAN-D3 single point, 6 runs (80 to 83 atoms): 10 to 28 s each on 16 vCPUs (AMD EPYC, Intel Xeon).", "HSE06 single point, 6 runs (80 to 83 atoms): 29 to 88 s each on 16 vCPUs (AMD EPYC, Intel Xeon)."]}